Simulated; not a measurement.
{"property": "segregation of a dopant, solute or vacancy to a planar fault", "host": "InSb", "host_structure": "zinc-blende", "fault": "intrinsic stacking fault on (1 1 1)", "guest": "Sc on a site of In, neutral", "series": ["Guests on sites of In at the intrinsic stacking fault on (1 1 1) in zinc-blende InSb"], "definition": "A segregation energy is that of the cell with the guest at a site, less that with it at the reference, 8.1 Å from the fault's middle. A negative one means that the fault binds the guest. The record is for this charge alone, which needn't be the stable one.", "method": "r²SCAN in VASP 6.6.1, with plane waves and PAW, in a fixed periodic cell of 120 sites, in which the faults lie 19 Å apart and the guest 16.1 Å from its images. The learned potential PET-MAD, which knows no charge, relaxed 20 starts, with the guest or its neighbours pushed off each site. r²SCAN relaxed every atom, from each ideal site, shaken and without symmetry. It took the PAW files Sb_GW, In and Sc_sv, and our own optimiser moved the atoms. Any Bader charges are critic2's, on VASP's grid, and any moments are within the PAW spheres. The plane waves had a cutoff of 350 eV, with Gaussian smearing of 0.01 eV, and energies are taken to zero width. The k-mesh was 2×2×1, shifted off Γ. Each final structure was run with and without spin, unless it had closed shells and a gap of over 0.4 eV, and the lower state kept. HSE06 and PBEsol repeated the main sites as single points on r²SCAN's structures, at 350 and 350 eV. The structures were scaled by 0.996 for PBEsol, which brings the pure host to that functional's own volume. HSE06 began from r²SCAN's spin, at the one k-point (¼, ¼, ¼) and with a coarser grid for the orbitals, and its energies add r²SCAN's change from those to its own mesh and grid. There is no spin–orbit coupling, and no vibration or temperature. Neighbours are listed out to 3.47 Å, or to 1.22 times the nearest one's distance if that is more. The clean fault's and the perfect crystal's values are from smaller cells, with their own meshes and cutoffs.", "known_errors": "No segregation energy has been checked against a measurement. Wider or longer cells moved ten guests' energies by 0.003 eV (3%) on average, and at most by 0.019. A search with about three times the starts, and harder shakes, changed one of 32 cases drawn at random by over 0.01 eV: an interstitial H, by 0.08. None of those guests had a lone pair. Any checks and tests that are quoted were made in another program, our DFT code, on like cells. On 33 cases in semiconductors, the two programs' segregation energies differed on average by 0.005 eV (2%) in r²SCAN and 0.004 (2%) in HSE06, and at most by 0.04 of 1.5 eV.", "segregation_energy_on_the_site_nearest_the_fault's_middle_eV": {"r2SCAN": -0.07, "HSE06": -0.062, "PBEsol": -0.08}, "agreement": "The methods agree on the sign. They span 0.018, or 25% of their mean size.", "sites": [{"height_ang": 0.48, "segregation_energy_eV": {"r2SCAN": -0.07, "HSE06": -0.062, "PBEsol": -0.08}, "r2SCAN": {"without_the_guest": {"stacking": "hexagonal", "neighbours_ang": "3 Sb at 2.844, 1 Sb at 2.854"}, "neighbours_ang": "3 Sb at 2.851, 1 Sb at 2.857", "move_off_the_site_ang": 0.03, "bader_charge_e": 1.6, "gap_on_a_mesh_that_misses_the_band_edges_eV": 1.28}}, {"height_ang": -3.33, "segregation_energy_eV": {"r2SCAN": -0.05, "HSE06": -0.045, "PBEsol": -0.057}, "r2SCAN": {"without_the_guest": {"stacking": "hexagonal", "neighbours_ang": "3 Sb at 2.843, 1 Sb at 2.855"}, "neighbours_ang": "1 Sb at 2.844, 3 Sb at 2.851", "move_off_the_site_ang": 0.01, "bader_charge_e": 1.6, "gap_on_a_mesh_that_misses_the_band_edges_eV": 1.25}}, {"height_ang": 4.28, "segregation_energy_eV": {"r2SCAN": -0.026}, "r2SCAN": {"without_the_guest": {"stacking": "cubic", "neighbours_ang": "4 Sb at 2.843"}, "neighbours_ang": "3 Sb at 2.849, 1 Sb at 2.859", "move_off_the_site_ang": 0.05, "bader_charge_e": 1.6, "gap_on_a_mesh_that_misses_the_band_edges_eV": 1.24}}, {"height_ang": -7.12, "segregation_energy_eV": {"r2SCAN": 0.007}, "r2SCAN": {"without_the_guest": {"stacking": "cubic", "neighbours_ang": "4 Sb at 2.842"}, "neighbours_ang": "4 Sb at 2.847", "move_off_the_site_ang": 0.01, "bader_charge_e": 1.6, "gap_on_a_mesh_that_misses_the_band_edges_eV": 1.24}}, {"height_ang": 8.07, "role": "the reference", "stands_at_eV": 0.0, "r2SCAN": {"without_the_guest": {"stacking": "cubic", "neighbours_ang": "4 Sb at 2.842"}, "neighbours_ang": "4 Sb at 2.848", "move_off_the_site_ang": 0.01, "bader_charge_e": 1.6, "gap_on_a_mesh_that_misses_the_band_edges_eV": 1.23}}], "change_in_the_fault's_energy_for_each_percent_of_those_sites_mJ_per_m2": {"about": "It's an estimate for dilute guests spread at random, with no segregation. One part sums the energies on the 3 atomic planes of In nearest the fault, and is uncertain by about 0.2, from the reference alone. The other is from the clean fault's energies in our DFT code under biaxial strains of ±2%, as each per cent changes the lattice by +0.008%, taken as alike along all axes.", "r2SCAN": -1.2, "its_parts": {"from_the_sites": -1.3, "from_the_lattice": 0.0}}, "relaxation_volume_at_the_reference_from_the_cell's_pressure_r2SCAN_ang3": 1.7, "clean_fault_r2SCAN": {"energy_mJ_per_m2": 34.8, "expansion_along_the_normal_ang": 0.02, "volume_for_each_site_ang3": 35.42}, "perfect_crystal_r2SCAN": {"space_group": "F-43m (216)", "unstrained_cell_to_which_the_indices_refer": {"a_ang": 6.566, "b_ang": 6.566, "c_ang": 6.566, "alpha": 90.0, "beta": 90.0, "gamma": 90.0}, "bulk_modulus_at_fixed_shape_and_sites_GPa": 43, "unstrained_gap_on_its_own_denser_mesh_eV": 0.0}, "structures_r2SCAN": {"about": "The atoms are those nearest the guest, in Å from it, with z along the fault's normal.", "cell_ang": [[13.928, -8.041, 0.0], [0.0, 16.083, 0.0], [0.0, 0.0, 18.974]], "at_a_height_of_0.48_ang": ["Sc 0.000 0.000 0.000", "Sb -2.332 -1.349 -0.927", "Sb 0.006 2.696 -0.926", "Sb 2.338 -1.346 -0.926", "Sb 0.006 0.001 2.857", "In -2.333 -1.349 -3.777", "In 0.005 2.701 -3.776", "In 2.343 -1.349 -3.776", "In -4.653 -0.009 0.027", "In -2.314 4.038 0.026", "In -2.332 -4.029 0.027", "In 2.342 -4.027 0.027", "In 2.325 4.038 0.026", "In 4.661 -0.009 0.026", "In -2.308 -1.334 3.839", "In 0.005 2.675 3.839", "In 2.321 -1.336 3.839", "Sb 0.004 0.001 -4.705"], "at_the_reference": ["Sc 0.000 0.000 0.000", "Sb -2.328 1.344 -0.935", "Sb 2.330 1.344 -0.934", "Sb 0.001 -2.690 -0.934", "Sb 0.002 0.000 2.850", "In 0.002 -2.697 -3.777", "In -2.334 1.348 -3.778", "In 2.338 1.349 -3.777", "In -4.651 0.007 0.008", "In -2.333 4.025 0.009", "In 2.334 4.026 0.009", "In -2.318 -4.034 0.008", "In 4.654 0.007 0.009", "In 2.321 -4.035 0.009", "In -2.316 -1.338 3.811", "In 0.001 2.676 3.811", "In 2.319 -1.338 3.812"]}, "run_times": ["r²SCAN relaxation of the perfect crystal, in VASP (2 atoms): 174 s on 16 vCPUs (AMD EPYC).", "r²SCAN relaxation of a fault, with single points of it and of the perfect crystal, in VASP (10 atoms): 151 s on 32 vCPUs (Intel Xeon).", "a search of a guest's sites and forms on the learned potential PET-MAD (120 atoms): 59 s on 16 vCPUs (AMD EPYC).", "r²SCAN runs of the wide cell without a guest, in VASP, 2 runs (120 atoms): 343 to 1,441 s each on 32 vCPUs (AMD EPYC, Intel Xeon).", "r²SCAN relaxation and single point of a guest at one site, in VASP, 5 runs (120 atoms): 744 to 2,498 s each on 32 vCPUs (AMD EPYC, Intel Xeon).", "HSE06 single points on r²SCAN's structures, in VASP, 3 runs (120 atoms): 1,110 to 1,469 s each on 32 vCPUs (AMD EPYC, Intel Xeon).", "PBEsol search for the perfect crystal's volume, in VASP (2 atoms): 21 s on 16 vCPUs (Intel Xeon).", "PBEsol single points on r²SCAN's structures, in VASP, 3 runs (120 atoms): 172 to 349 s each on 32 vCPUs (AMD EPYC)."]}